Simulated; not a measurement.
{"reaction": "SnH3(CH3) + SiH4 → SnH4 + SiH3CH3", "what": "Exchange of ligands in the gas: CH3 on Sn changes places with H on the Si of SiH4.", "about": "One reaction of two uncharged molecules in the gas. The first is a precursor for atomic layer or chemical vapour deposition, a fragment of one or the product of its earlier exchanges, and the other a co-reactant, etchant, by-product or radical that it may meet. Such reactions run where doses overlap, and are only analogues of those on a surface. The reaction was listed by rule, so the same pair may react faster in another way, and its molecules may never have been made. Each is taken as a monomer, though some, such as BH3 and many of Al's, dimerise. Formulas show which atoms are joined, and no multiple bonds.", "method": {"program": "PySCF 2.15.1, in Gaussian basis sets with density fitting. Elements beyond Kr have scalar-relativistic core potentials, and lighter ones no relativity.", "search": "The learned potential OrbMol-v2 searched each molecule's shapes, conformers and spins. It sought the path from random guesses with the bonds half made, and by drawing the free molecules together, and followed each saddle down on both sides. Isomers of one complex are taken to interconvert freely.", "structures": "The lowest few forms of each molecule and the lowest path's saddles were relaxed in ωB97X-D3(BJ), in def2-TZVP with def2-SVP on C and H. So were that path's intermediates, and the reactants' complex and the deepest one where the potential binds them by over 34 kJ/mol, in one whole spin. That functional also gave the harmonic vibrations (by finite differences), the dipoles, the Mayer bond orders and the Hirshfeld charges, whose free atoms are spherical, spin-restricted Hartree–Fock ones.", "energies": "Single points on those structures in def2-TZVPD, with no counterpoise correction. ωB97M-V is the main method, and each molecule has the spin that is lowest in it. Open shells are unrestricted, and so is a singlet saddle, pair's complex or molecule with a partly filled d shell, where ωB97X-D3(BJ) finds that lower. Those states were tested for stability only in that functional, from which the others start. The d⁰ molecules of Cr, Ru and Os were tested too, unless a doubt says otherwise, but are taken as open shells only where all four functionals prefer that by 8 kJ/mol or more, since exact exchange favours it. Other singlet molecules are restricted and untested. r²SCAN has no exact exchange, and usually puts barriers too low. Spin–orbit coupling is left out, but for the levels of free O, OH and halogen atoms, which are from separate first-order PBE0 runs in our DFT code.", "CCSD(T)": "On restricted Hartree–Fock orbitals with a frozen core, in def2-TZVPP, plus MP2's change on going to def2-QZVPP. It isn't extrapolated to a complete basis. Transition metals' outer s and p shells, and the d shells of Ga to Br and In to I, are correlated in these valence bases with no counterpoise correction, which overbinds their saddles and complexes (by up to 26 kJ/mol, or 39%, in a few tests in MP2).", "thermal_terms": "Ideal gases at 1 bar, of rigid rotors with unscaled harmonic vibrations, each in one conformer. The entropy of modes under about 100 cm⁻¹ is damped by Grimme's formula. All the methods share these terms.", "rates": "Transition-state theory from the free reactants over each saddle, with Eckart's tunnelling. That is in series with their meeting, as hard spheres 5 Å across, and with the products' parting, by detailed balance with such a meeting (or for a single product, with its falling apart at kT/h). They're forward rates, in the limit of high pressure, with any complex in a steady state. An error of 10 kJ/mol changes one eightfold at 300 °C. The shared entropies' error can be tenfold too, and isn't in the spread."}, "known_errors": ["Against measurements on small molecules, ωB97M-V missed three of our five marks. Its reaction enthalpies are off by 7 kJ/mol on average (8%) in 27 cases with no transition metal, which passed, and by 20 (24%) in 14 with one, which missed. Its 16 rates of abstraction are off threefold on average, which passed. Its 12 other rates are off twentyfold, and their changes between like cases by 106%, which missed. The worst are its only two of transition metals: Ti(NMe2)4 with NH3 is ten million times too slow, for no known reason, and Fe(CO)4 with H2, which changes spin, 20,000 times too fast. Its 20 activation energies are off by 7 kJ/mol (42%), which missed. In that order CCSD(T), which lacks that Ti case, is off by 6%, 16%, elevenfold, eightfold and 21%. Four more cases have no calculated rate. Nearly all the rates are of silanes and germanes, and none is of Mo, W, Ru, Rh or Ir, nor of an exchange between centres, a silylation, an addition to an oxo or a transfer of O.", "In 47 random cases with a rate, most of them small, a separate search from other random starts gave one over ten times higher in 1 (2%), by 300,000 times, and over ten times lower in 2.", "DFT refines only the potential's lowest saddle for a stage, unless that fails. "], "molecules": {"SnH3(CH3)": {"spin": "singlet", "reacting_bonds": ["Sn–C 2.13 Å, order 1.04"], "charges_e": ["Sn +0.39"], "dipole_D": 0.78, "symmetry_number": 3}, "SiH4": {"spin": "singlet", "reacting_bonds": ["Si–H 1.48 Å, order 0.96"], "charges_e": ["Si +0.29"], "dipole_D": 0.0, "symmetry_number": 12}, "SnH4": {"spin": "singlet", "reacting_bonds": ["Sn–H 1.70 Å, order 0.95"], "charges_e": ["Sn +0.35"], "dipole_D": 0.0, "symmetry_number": 12}, "SiH3CH3": {"spin": "singlet", "reacting_bonds": ["Si–C 1.87 Å, order 1.10"], "charges_e": ["Si +0.31"], "dipole_D": 0.83, "symmetry_number": 3}}, "reaction_enthalpy_at_298_K_kJ_mol": {"ωB97M-V": -19.7, "PW6B95-D3(BJ)": -18.5, "PBE0-D3(BJ)": -20.0, "r²SCAN-D4": -20.3, "CCSD(T)": -12.4, "range": "7.9 kJ/mol, 43% of their mean size", "signs": "agree"}, "of_which_zero_point_kJ_mol": -0.3, "reaction_entropy_at_298_K_J_mol_K": -4.5, "ωB97M-V_reaction_free_energy_at_1_bar_kJ_mol": {"100 °C": -18.1, "200 °C": -17.7, "300 °C": -17.4, "400 °C": -17.1}, "paths": [{"whole_spin": "singlet", "tries": 192, "path": "The lowest found. A lower one may exist.", "stages": [{"saddle_between": "the reactants' complex and the products' complex, by descents in DFT", "imaginary_mode_cm-1": "576i", "enthalpy_over_the_free_reactants_at_298_K_kJ_mol": {"ωB97M-V": 270.1, "PW6B95-D3(BJ)": 259.5, "PBE0-D3(BJ)": 254.7, "r²SCAN-D4": 256.4, "CCSD(T)": 273.9, "range": "19.2 kJ/mol, 7% of their mean size", "signs": "agree"}, "of_which_zero_point_kJ_mol": 7.2, "entropy_at_298_K_J_mol_K": -141.7, "parting": ["Sn–C 2.37 Å, order 0.49", "Si–H 1.65 Å, order 0.55"], "forming": ["Sn–H 2.02 Å, order 0.31", "Si–C 2.17 Å, order 0.60"], "other_bonds_between_the_two": ["Sn–Si 2.84 Å, order 0.30"], "charge_on_the_first_reactants_atoms_e": 0.16, "structure_Å": "Sn 0.00 0.00 0.00; C -1.52 1.27 -1.31; H -2.31 0.63 -1.71; H -1.79 1.57 -0.28; H -1.54 2.25 -1.83; H -1.43 -0.81 0.55; H 1.02 -1.24 -0.58; H 0.53 0.99 1.27; Si 0.22 1.12 -2.60; H -0.87 1.00 -3.65; H 1.10 1.18 -1.21; H 0.79 2.46 -2.94; H 1.02 -0.08 -2.98"}]}], "rates": {"°C": [100, 200, 300, 400], "log10_rate_constant_cm3_per_molecule_and_s": {"ωB97M-V": [-51.5, -43.3, -38.0, -34.2], "PW6B95-D3(BJ)": [-50.0, -42.2, -37.0, -33.4], "PBE0-D3(BJ)": [-49.4, -41.6, -36.6, -33.0], "r²SCAN-D4": [-49.6, -41.8, -36.7, -33.1], "CCSD(T)": [-52.1, -43.8, -38.3, -34.5], "range": [2.7, 2.2, 1.7, 1.5]}, "ωB97M-V_log10_chance_per_collision": [-42.1, -34.0, -28.7, -25.0], "ωB97M-V_limited_at_300_°C_by": "a saddle", "ωB97M-V_tunnelling_factor_at_the_highest_saddle": [1.2, 1.1, 1.1, 1.1]}, "run_times": ["search over shapes, conformers and spins, with the learned potential OrbMol-v2, 4 runs (5 to 8 atoms): 13 to 14 s each on 4 vCPUs (AMD EPYC, Intel Xeon).", "ωB97X-D3(BJ) relaxations and vibrations, and single points in four functionals, in PySCF, 4 runs (5 to 8 atoms): 24 to 163 s each on 4 vCPUs (AMD EPYC, Intel Xeon).", "search for a reaction's path, with the learned potential OrbMol-v2, 2 runs (13 atoms): 186 to 606 s each on 16 vCPUs (AMD EPYC, Intel Xeon).", "ωB97X-D3(BJ) saddle search and vibrations, and single points in four functionals, in PySCF (13 atoms): 868 s on 4 vCPUs (AMD EPYC).", "CCSD(T) in a triple-zeta basis, and MP2 in that and a quadruple-zeta one, in PySCF (13 atoms): 503 s on 8 vCPUs (AMD EPYC).", "CCSD(T) in a triple-zeta basis, and MP2 in that and a quadruple-zeta one, in PySCF, 4 runs (5 to 8 atoms): 27 to 155 s each on 4 vCPUs (AMD EPYC, Intel Xeon)."]}